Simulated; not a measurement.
{"series": "Adsorption of compounds of Ru on Si₀.₅Ge₀.₅(100)-(2×1), with one Cl on each dimer atom", "what_changes": "the ligands", "about": "These values are gathered from the members' own records, and the series may have further members that aren't given here. A pair of members is compared in the methods that have both. The methods disagree on it if two put it in opposite orders, each by more than any stated margin, and it's otherwise too close to tell if one is within that margin. Signs are counted likewise. A percentage is null where the mean size is within the margin. Agreement between methods doesn't show that they're right.", "quantities": [{"quantity": "adsorption energy, in eV", "methods_and_checks": ["Plane-wave PAW DFT, with one adsorbate in a periodic slab's cell. A learned potential proposed the poses, r²SCAN+rVV10 relaxed the best, and the other functionals took its lowest structure, which they relaxed again on metals and left as it was elsewhere, so another form may be lower in them. Each value is for the lowest structure found in which the adsorbate stays whole, counted from the clean slab and the free adsorbate, and is negative for binding. A member that reacted in every start, or in effect in its lowest structure, is missing. Reactions weren't searched for and no barrier was calculated, so a member with no remark on a lower product may be only metastable too. Members can also differ in their cell, as each one's coverage shows, and unlike surfaces in their slab's thickness and in how fully they're ended."], "members": [{"member": "RuO4", "note": "0.8 per nm²; O bonded to the surface's Si at 1.68 Å, with 1 Si–Si and 1 Si–Cl bonds of the slab opened; the search also met a lower product of a reaction, at -5.78 eV in r²SCAN+rVV10; its class is unchecked against measurements", "r²SCAN+rVV10": -2.03, "rev-vdW-DF2": -1.64, "RPBE-D3": -1.22, "HSE06-D3": -2.65, "ωB97M-V": -3.43}, {"member": "RuCp2", "note": "0.8 per nm²; no bond to the surface; its class is unchecked against measurements; its own record has a doubt", "r²SCAN+rVV10": -0.57, "rev-vdW-DF2": -0.48, "RPBE-D3": -0.49, "HSE06-D3": -0.56}, {"member": "Ru(EtCp)2", "note": "0.8 per nm²; no bond to the surface; its class is unchecked against measurements; its own record has a doubt", "r²SCAN+rVV10": -0.7, "rev-vdW-DF2": -0.64, "RPBE-D3": -0.64, "HSE06-D3": -0.72}], "agreement": {"margin": 0.05, "all methods": {"on_each_member's_sign": {"agree": 3, "disagree": 0}, "on_each_pair's_order": {"agree": 3, "disagree": 0}}, "rev-vdW-DF2 against r²SCAN+rVV10": {"on_each_member's_sign": {"agree": 3, "disagree": 0}, "on_each_pair's_order": {"agree": 3, "disagree": 0}, "mean_difference": 0.18, "mean_absolute_difference_as_percent_of_the_mean_size": 16.4, "mean_absolute_difference_in_changes_between_members_as_percent_of_their_mean_size": 22.6}, "RPBE-D3 against r²SCAN+rVV10": {"on_each_member's_sign": {"agree": 3, "disagree": 0}, "on_each_pair's_order": {"agree": 3, "disagree": 0}, "mean_difference": 0.317, "mean_absolute_difference_as_percent_of_the_mean_size": 28.8, "mean_absolute_difference_in_changes_between_members_as_percent_of_their_mean_size": 51.4}, "HSE06-D3 against r²SCAN+rVV10": {"on_each_member's_sign": {"agree": 3, "disagree": 0}, "on_each_pair's_order": {"agree": 3, "disagree": 0}, "mean_difference": -0.21, "mean_absolute_difference_as_percent_of_the_mean_size": 19.7, "mean_absolute_difference_in_changes_between_members_as_percent_of_their_mean_size": 43.2}}}]}